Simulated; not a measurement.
{"title": "Diffusion of Cl through orthorhombic MoN, as an interstitial", "series": ["Cl in conducting nitrides, between the sites", "Light impurities in orthorhombic MoN, between the sites"], "method": "Plane-wave PAW DFT in VASP 6.6.1, in a neutral periodic cell of the ideal crystal, of fixed size, with no spin–orbit coupling. The supercells have no spin, though PBEsol tested the guest's main structures for a moment. The learned potentials PET-OMat-S 1.0 and PET-MAD-S 1.6 proposed structures and shaped the optimiser's steps, and give none of the values. r²SCAN relaxed them with quicker settings: a coarse 2×2×2 k-mesh, a smearing of 0.2 eV, a cutoff of 400 eV, and softer PAW datasets, some with fewer semicore shells. Those also gave the guest's force constants, by central differences with the host held still. Its final energies are single points at 500 eV, with the recommended or harder datasets, on a 6×6×5 mesh in the coarse mesh's density (Harris's energy), extrapolated from a smearing of 0.1 eV to none. For those each structure was given any symmetry that it had within 0.1 Å, and stretched to those datasets' lattice, which was relaxed at 800 eV. r²SCAN+rVV10, PBEsol and RPBE gave single points at those structures on the coarse mesh, stretched to each one's own lattice (for r²SCAN+rVV10 only to first order, by the pressure), and take r²SCAN's correction for the mesh and its force constants. Each relaxed its own gases and elements.", "search": "Between them the potentials found 77 forms and tried 350 paths. r²SCAN's runs on those that could matter numbered 112 for single points, 3 for relaxations and 12 for searches for saddles. Each new saddle that converged was followed down to its ends. Twenty random cases were searched again, harder and from another seed but with the same potentials. They gave no path that was over 0.02 eV (1%) lower. The guest may push out a host atom that stays near, but the crystal has no other defect. In a real film, grain boundaries are often much faster than the lattice.", "definitions": "A migration barrier is the highest saddle of the lowest path found on which the guest can travel without end in those directions, over its lowest form. Directions are on the conventional cell's three axes. The diffusivity is a lone interstitial's, from harmonic transition-state theory for each hop found, summed over the crystal's network of them. It counts only the guest's own vibrations, and leaves out the host's, tunnelling, recrossing, expansion, melting and changes of phase. The theory fails where a barrier is under a few kT, and an error of 0.1 eV is 0.75 decades at 400 °C. The activation energy and D₀ are those of the tangent to ln D against 1/kT. The permeability is the interstitials' steady flux times a film's thickness, with 1 bar of each named gas on one side and no guest on the other. It assumes a dilute solution, surfaces in equilibrium with the gases, and that no compound of the guest forms, so under a reactive gas it's only a coefficient, to be scaled down to the guest's real activity. A relaxation volume is the defect's swelling of the crystal at a fixed shape: the rise in the cell's pressure times its volume, over the bulk modulus for an even scaling of the perfect crystal. A free crystal's can differ much where the crystal is anisotropic or its atoms shift under pressure, and a small one even in sign. The strain energy is roughly what the even swelling would release, and hasn't been taken off.", "known_errors": "We found no sound measurement for this sort of guest and host, so these values are unchecked. In tests, a still finer mesh moved barriers by up to 0.04 eV (3%) in eight cases, harder datasets at 600 eV by up to 0.01 eV (1%) in six, and a self-consistent density by as much in five. The fine mesh's own correction can be 0.2 eV (about 10%), so the path that the coarse one chose may not be quite the lowest. The cell's size wasn't tested. Relaxation volumes come from the coarse mesh, and were up to 12% off for five interstitials, and probably about 20% for copper's vacancy, though one doubtful test gave 50%. A hop that seemed to lie well under the highest had only one single point, which can miss its top.", "doubts": ["Some of these results are doubtful; see the notes after them."], "host": {"name": "orthorhombic MoN", "structure": "MnP type, a distortion of the NiAs stacking, as a model of the hexagonal δ phase, which is unstable at 0 K in r²SCAN", "space_group": "Pnma (62)", "r²SCAN lattice constants, Å": [5.625, 2.857, 5.024], "r²SCAN bulk modulus, under a uniform stretch with no relaxation, GPa": 370, "supercell": "96 sites, about 10 Å or more from their images", "formation energy, eV per atom": {"r²SCAN": -0.5, "r²SCAN+rVV10": -0.58, "PBEsol": -0.61, "RPBE": -0.23}, "r²SCAN mean Bader charges, e": {"Mo": 1.46, "N": -1.46}}, "traps": "In r²SCAN, the Mo vacancy binds this guest by 2.12 eV. That vacancy isn't a plain one: with the guest a host atom leaves its site. In r²SCAN, the N vacancy binds this guest by 4.21 eV. With vacancies in equilibrium, r²SCAN has at most about 10^-15 of the guests as interstitials at 400 °C. So a measured diffusivity would be that much lower, unless the guest moves faster with vacancies, which wasn't calculated. Such traps lower the effective diffusivity, but not the steady permeation by interstitials.", "values": {"migration barrier along [0 1 0], eV": {"static": {"r²SCAN": 4.92, "r²SCAN+rVV10": 5.01, "PBEsol": 5.17, "RPBE": 4.56}, "with zero-point energies": {"r²SCAN": 4.91, "r²SCAN+rVV10": 5.0, "PBEsol": 5.16, "RPBE": 4.55}}, "migration barrier in all three dimensions, eV": {"static": {"r²SCAN": 5.08, "r²SCAN+rVV10": 5.16, "PBEsol": 5.31, "RPBE": 4.73}, "with zero-point energies": {"r²SCAN": 5.06, "r²SCAN+rVV10": 5.14, "PBEsol": 5.3, "RPBE": 4.71}}, "agreement": "r²SCAN, r²SCAN+rVV10, PBEsol and RPBE put the lowest static barrier from 4.56 to 5.17 eV, a spread of 12% of r²SCAN's value.", "diffusivity in the fastest direction": {"direction, in r²SCAN at 400 °C": "along [0 1 0]", "log₁₀ D, with D in m²/s": {"100 °C": {"r²SCAN": -73.5, "r²SCAN+rVV10": -74.7, "PBEsol": -76.9, "RPBE": -68.6}, "400 °C": {"r²SCAN": -43.9, "r²SCAN+rVV10": -44.5, "PBEsol": -45.7, "RPBE": -41.1}, "800 °C": {"r²SCAN": -30.1, "r²SCAN+rVV10": -30.5, "PBEsol": -31.2, "RPBE": -28.4}}, "activation energy at 400 °C, eV": {"r²SCAN": 4.93, "r²SCAN+rVV10": 5.02, "PBEsol": 5.19, "RPBE": 4.58}, "log₁₀ D₀ at 400 °C, with D₀ in m²/s": {"r²SCAN": -6.9, "r²SCAN+rVV10": -6.9, "PBEsol": -6.8, "RPBE": -6.9}}, "diffusivity in the slowest direction": {"direction, in r²SCAN at 400 °C": "along [0 0 1]", "log₁₀ D, with D in m²/s": {"100 °C": {"r²SCAN": -74.8, "r²SCAN+rVV10": -75.8, "PBEsol": -78.0, "RPBE": -70.1}, "400 °C": {"r²SCAN": -44.3, "r²SCAN+rVV10": -44.9, "PBEsol": -46.0, "RPBE": -41.6}, "800 °C": {"r²SCAN": -30.3, "r²SCAN+rVV10": -30.6, "PBEsol": -31.3, "RPBE": -28.5}}, "activation energy at 400 °C, eV": {"r²SCAN": 5.06, "r²SCAN+rVV10": 5.14, "PBEsol": 5.3, "RPBE": 4.72}, "log₁₀ D₀ at 400 °C, with D₀ in m²/s": {"r²SCAN": -6.4, "r²SCAN+rVV10": -6.4, "PBEsol": -6.4, "RPBE": -6.3}}, "log₁₀ of the permeability in the fastest direction, in atoms m⁻¹ s⁻¹": {"under Cl₂": {"100 °C": {"r²SCAN": -127.8, "r²SCAN+rVV10": -128.1, "PBEsol": -132.5, "RPBE": -126.1}, "400 °C": {"r²SCAN": -63.2, "r²SCAN+rVV10": -63.4, "PBEsol": -65.8, "RPBE": -62.3}, "800 °C": {"r²SCAN": -33.2, "r²SCAN+rVV10": -33.3, "PBEsol": -34.8, "RPBE": -32.6}}, "under HCl and H₂": {"100 °C": {"r²SCAN": -141.1, "r²SCAN+rVV10": -141.3, "PBEsol": -145.3, "RPBE": -138.6}, "400 °C": {"r²SCAN": -70.8, "r²SCAN+rVV10": -70.9, "PBEsol": -73.1, "RPBE": -69.4}, "800 °C": {"r²SCAN": -38.1, "r²SCAN+rVV10": -38.1, "PBEsol": -39.5, "RPBE": -37.2}}}}, "the lowest form, in r²SCAN": {"form": "The guest is on a site of N, 0.02 Å from its centre. Site with no atom of its own within 0.7 Å: N (3.4 Å from the guest). An atom of N (2.7 Å from the guest) lies off the sites, or shares one. An atom of N (3.9 Å from the guest) lies off the sites, or shares one.", "guest's nearest atoms' distances, Å": {"Mo": [2.36, 2.39, 2.39, 2.42, 2.44, 2.45], "N": [2.72, 2.84, 2.88, 2.9, 2.95, 2.96, 2.98]}, "guest's Bader charge, e": -0.8, "guest's Bader volume, Å³": 13.6, "quanta of the guest's vibrations, meV": [42, 46, 47], "relaxation volume, Å³": 19.6, "strain energy of the fixed cell, eV": 0.46, "atoms around the guest (x y z from it, Å)": "Mo 1.40 1.61 1.02; Mo 1.43 -1.59 1.05; Mo 1.38 -0.06 -1.95; Mo -1.58 1.62 0.84; Mo -1.47 -1.62 1.08; Mo -1.52 0.21 -1.90; N -2.21 -1.37 -0.80; N 0.02 -2.84 -0.02; N 0.01 2.88 -0.04; N -0.15 1.45 2.50; N -0.16 -1.42 -2.58; N -0.05 1.48 -2.56; N -0.03 -1.45 2.60; N 2.64 -1.43 -0.80; N 2.65 1.45 -0.87; N 2.80 0.04 1.71; N -2.82 -0.01 1.68; N -2.98 1.41 -0.81; Mo 1.34 0.07 3.23"}, "the highest saddle for travel along [0 1 0], in r²SCAN": {"on a hop in which": "the guest moves 2.31 Å", "form": "The guest lies 1.32 Å from the nearest site, which is one of Mo. Sites with no atom of their own within 0.7 Å: Mo (1.3 Å from the guest), Mo (1.3 Å from the guest). An atom of Mo (2.1 Å from the guest) lies off the sites, or shares one. An atom of Mo (2.1 Å from the guest) lies off the sites, or shares one.", "guest's nearest atoms' distances, Å": {"Mo": [2.06, 2.06, 2.58, 2.58], "N": [2.35, 2.35, 2.65, 2.65]}, "guest's Bader charge, e": -0.58, "guest's Bader volume, Å³": 12.6, "quanta of the guest's vibrations across the path, meV": [30, 82], "relaxation volume, Å³": 25.7, "strain energy of the fixed cell, eV": 0.79, "atoms around the guest (x y z from it, Å)": "Mo 0.06 -1.06 1.77; Mo -0.06 1.06 -1.77; N 2.18 0.74 0.46; N -2.18 -0.74 -0.46; Mo -0.03 2.27 1.21; Mo 0.03 -2.27 -1.21; N -1.32 0.68 2.19; N 1.32 -0.68 -2.19; N 1.51 -2.18 0.46; N -1.51 2.18 -0.46; Mo -2.83 -0.70 1.43; Mo 2.83 0.70 -1.43; Mo 2.89 -0.85 1.43; Mo -2.89 0.85 -1.43; N -1.45 -2.23 2.17; N 1.45 2.23 -2.17"}, "the highest saddle for travel in all three dimensions, in r²SCAN": {"on a hop in which": "the guest moves 1.01 Å and an atom of N moves 0.97 Å", "form": "The guest lies 0.86 Å from the nearest site, which is one of Mo. Sites with no atom of their own within 0.7 Å: Mo (0.9 Å from the guest), N (1.5 Å from the guest). An atom of Mo (2.2 Å from the guest) lies off the sites, or shares one. An atom of N (2.3 Å from the guest) lies off the sites, or shares one.", "guest's nearest atoms' distances, Å": {"Mo": [2.2, 2.31, 2.47, 2.51], "N": [2.28, 2.38, 2.38, 2.73, 2.78]}, "guest's Bader charge, e": -0.53, "guest's Bader volume, Å³": 13.1, "quanta of the guest's vibrations across the path, meV": [42, 56], "relaxation volume, Å³": 25.2, "strain energy of the fixed cell, eV": 0.76, "atoms around the guest (x y z from it, Å)": "Mo 1.07 1.81 -0.63; N -1.76 -0.74 -1.24; Mo 0.46 -2.26 0.01; N 2.07 -0.80 0.86; N -1.33 0.94 1.73; Mo 0.41 -0.76 2.31; Mo -2.33 0.92 -0.12; N -0.95 2.31 -1.09; N -1.12 -2.08 1.47; N 1.76 0.72 -2.15; Mo 0.34 -0.73 -2.87; N 2.15 2.20 0.90; N 1.65 -2.08 -1.79; Mo 0.36 2.30 2.21; Mo 3.26 0.59 -0.16; Mo -2.49 -2.25 -0.19"}, "path": {"about": "These hops can be repeated without end, with any steps between forms that differ by under 0.35 Å, which are taken to have no barrier and aren't listed. Energies here are r²SCAN's with the quicker settings, which can be 0.1 eV or more off, over form A, which is the lowest. A form with no energy wasn't fully relaxed in DFT, and its shape may be a learned potential's.", "forms": {"A": {"energy, eV": 0.0, "form": "The guest is on a site of N, 0.02 Å from its centre. Site with no atom of its own within 0.7 Å: N (3.4 Å from the guest). An atom of N (2.7 Å from the guest) lies off the sites, or shares one. An atom of N (3.9 Å from the guest) lies off the sites, or shares one.", "guest's nearest atoms' distances, Å": {"Mo": [2.36, 2.39, 2.39, 2.42, 2.44, 2.45], "N": [2.72, 2.84, 2.88, 2.9, 2.95, 2.96, 2.98]}}, "B": {"energy, eV": null, "form": "The guest is on a site of N, 0.1 Å from its centre. Site with no atom of its own within 0.7 Å: N (2.8 Å from the guest). An atom of N (2.8 Å from the guest) lies off the sites, or shares one. An atom of N (2.8 Å from the guest) lies off the sites, or shares one.", "guest's nearest atoms' distances, Å": {"Mo": [2.33, 2.34, 2.35, 2.35, 2.38, 2.38], "N": [2.81, 2.83, 2.85, 2.87, 2.91, 2.93, 2.96]}}, "C": {"energy, eV": null, "form": "The guest is on a site of N, 0.13 Å from its centre. Site with no atom of its own within 0.7 Å: N (2.8 Å from the guest). An atom of N (2.8 Å from the guest) lies off the sites, or shares one. An atom of N (2.9 Å from the guest) lies off the sites, or shares one.", "guest's nearest atoms' distances, Å": {"Mo": [2.31, 2.34, 2.34, 2.35, 2.38, 2.39], "N": [2.83, 2.86, 2.86, 2.89, 2.92, 2.93, 2.99]}}, "D": {"energy, eV": null, "form": "The guest is on a site of N, 0.06 Å from its centre. Site with no atom of its own within 0.7 Å: N (3.2 Å from the guest). An atom of N (2.6 Å from the guest) lies off the sites, or shares one. An atom of N (3.7 Å from the guest) lies off the sites, or shares one.", "guest's nearest atoms' distances, Å": {"Mo": [2.32, 2.34, 2.35, 2.36, 2.37, 2.38], "N": [2.56, 2.83, 2.88, 2.94, 2.96, 2.97, 2.97]}}, "E": {"energy, eV": null, "form": "The guest is on a site of N, 0.68 Å from its centre. An atom of N (1.6 Å from the guest) lies off the sites, or shares one.", "guest's nearest atoms' distances, Å": {"N": [1.64]}}}, "hops": [{"from": "A", "to": "B", "top, eV": null, "note": "No saddle was shown to join these forms. The path is a learned potential's or a straight one, which DFT checked only by single points."}, {"from": "C", "to": "D", "in which": "an atom of N moves 2.04 Å", "top, eV": 4.3}, {"from": "D", "to": "E", "in which": "an atom of N moves 1.89 Å", "top, eV": 4.17}, {"from": "E", "to": "E", "in which": "the guest moves 2.31 Å", "top, eV": 4.77}, {"from": "E", "to": "D", "in which": "an atom of N moves 1.89 Å", "top, eV": 4.17}, {"from": "D", "to": "C", "in which": "an atom of N moves 2.04 Å", "top, eV": 4.3}, {"from": "B", "to": "A", "top, eV": null, "note": "No saddle was shown to join these forms. The path is a learned potential's or a straight one, which DFT checked only by single points."}]}, "notes_on_the_results": {"doubts": ["The fixed cell holds 0.46 eV of strain with the lowest interstitial, and in a larger one its energy would probably be lower by half of that or more.", "The fixed cell holds 0.79 eV of strain with the highest saddle, and in a larger one its energy would probably be lower by half of that or more.", "The fixed cell holds 0.76 eV of strain with the highest saddle of a further direction, and in a larger one its energy would probably be lower by half of that or more.", "A hop for a further direction lies only a little under the highest by a single point, and its saddle wasn't converged, so that barrier might be higher.", "So high a barrier has many rival paths, and may be too high."]}, "run_times": ["a perfect crystal, relaxed in r²SCAN in VASP, 3 runs (1 to 8 atoms): 80 to 1,858 s each on 32 vCPUs (AMD EPYC).", "a perfect crystal, relaxed in PBEsol in VASP, 2 runs (1 to 8 atoms): 40 to 996 s each on 32 vCPUs (AMD EPYC).", "a perfect crystal, relaxed in RPBE in VASP, 2 runs (1 to 8 atoms): 49 to 1,323 s each on 32 vCPUs (AMD EPYC).", "a perfect crystal, relaxed in r²SCAN+rVV10 in VASP, 2 runs (1 to 8 atoms): 50 to 1,572 s each on 32 vCPUs (AMD EPYC).", "a reference gas, relaxed in r²SCAN in VASP, with its vibrations, 4 runs (2 atoms): 197 to 351 s each on 16 vCPUs (AMD EPYC).", "a reference gas, relaxed in PBEsol in VASP, with its vibrations, 4 runs (2 atoms): 118 to 195 s each on 16 vCPUs (AMD EPYC).", "a reference gas, relaxed in RPBE in VASP, with its vibrations, 4 runs (2 atoms): 90 to 185 s each on 16 vCPUs (AMD EPYC).", "a reference gas, relaxed in r²SCAN+rVV10 in VASP, with its vibrations, 4 runs (2 atoms): 550 to 1,448 s each on 16 vCPUs (AMD EPYC).", "single points in r²SCAN and r²SCAN+rVV10 in VASP, with Bader charges by critic2, and r²SCAN's levels on the fine mesh, 6 runs (96 to 97 atoms): 3,830 to 6,888 s each on 32 vCPUs (AMD EPYC, Intel Xeon).", "a PBEsol single point in VASP, on the coarse mesh, 6 runs (96 to 97 atoms): 444 to 645 s each on 16 vCPUs (AMD EPYC).", "a RPBE single point in VASP, on the coarse mesh, 6 runs (96 to 97 atoms): 489 to 959 s each on 16 vCPUs (AMD EPYC, Intel Xeon).", "a search for forms and paths with the learned potential PET-OMat-S 1.0, which only proposes structures (97 atoms): 2,043 s on 8 vCPUs (AMD EPYC).", "a search for forms and paths with the learned potential PET-MAD-S 1.6, which only proposes structures (97 atoms): 3,746 s on 8 vCPUs (AMD EPYC).", "the choice of the next runs, with any further paths from the learned potential PET-OMat-S 1.0, 15 runs: 4 to 429 s each on 4 vCPUs (AMD EPYC, Intel Xeon).", "a r²SCAN single point in VASP, to screen a proposed structure, 112 runs (97 atoms): 346 to 1,191 s each on 16 vCPUs (AMD EPYC, Intel Xeon).", "a r²SCAN relaxation in VASP, with the guest's force constants, 3 runs (97 atoms): 1,372 to 3,165 s each on 32 vCPUs (AMD EPYC).", "a r²SCAN search for a saddle in VASP, with the guest's force constants and a descent to its ends, 11 runs (97 atoms): 2,186 to 7,795 s each on 32 vCPUs (AMD EPYC, Intel Xeon).", "a r²SCAN search for a saddle in VASP, from an elastic band, with the guest's force constants and a descent to its ends (97 atoms): 9,716 s on 32 vCPUs (AMD EPYC).", "PBEsol single points in VASP, with and without spin, 2 runs (97 atoms): 1,240 to 1,498 s each on 16 vCPUs (AMD EPYC)."]}